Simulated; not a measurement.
{"material": "F-43m SiGe(110) on I4₁/amd ScVO₄(101)", "family": "junctions of semiconductors and insulators", "design": {"substrate": "ScVO4", "film": "SiGe", "fit": 1}, "method": "One abrupt interface between two stoichiometric slabs in vacuum, at 0 K, with the film strained to the substrate. Indices are on the axes of each space group's standard setting. Each crystal was relaxed beforehand in r²SCAN+rVV10 in VASP. The learned potential PET-MAD ranked its faces and endings, and with D3 chose the arrangement, and but for magnetic metals and some other magnets set the film's thinning and inner displacements and each slab's far face, which DFT holds as they are. r²SCAN+rVV10 in our DFT code (PAW, 480 eV, dipole correction) relaxed up to 6 Å on each side of the interface, and the same atoms of each slab alone, for up to three pairs of endings. The values are those of the pair with the highest work of separation less the cost of its two cuts, which is the potential's less what the bare slabs gain in DFT. Band edges are those of the unstrained bulk crystals in HSE06, plus any spin–orbit shift from r²SCAN in VASP, lined up by the atoms' potentials in each slab's middle, and followed to the interface along any field there.", "check_against_measurements": {"summary": "The valence offsets were compared with published measurements on 103 pairs, whatever face was measured, and the conduction offsets on 40, many of them derived from measured gaps. They were 0.91 and 0.93 eV off (root mean square). Half of the valence offsets were within 0.38 eV, but 19 missed by over 1 eV, and the worst by 3.9 eV. Sorted afterwards, those with a face that is said to be made neutral by a partly filled plane, or with a warning of a field, did no better than predicting no change, and those with a gap of over 6 eV were about 1.2 eV off. The work and the dipole are unchecked. About a fifth of the library was added after this comparison: most of its magnets, ordered alloys and semimetals, every crystal of over 24 atoms, and those with Pr, Nd or a noble gas.", "properties": {"valence offset": {"bar": "missed, with a mean error in a change of 0.92 eV, against a bar of 0.35 and 1.76 for predicting no change", "least_change_taken_as_resolved": "0.95 eV"}, "conduction offset": {"bar": "missed, with a mean error in a change of 0.70 eV, against a bar of 0.35 and 1.42 for predicting no change", "least_change_taken_as_resolved": "0.95 eV"}}}, "known_limit": "Our DFT code often warns that a k-mesh, which is shifted off Γ, lacks the crystal's symmetry. For 107 bulk crystals with that warning, the HSE06 gaps were within 0.1 eV of VASP's. Its effect on the slabs is untested.", "warnings": ["Nothing tests how far the two crystals would react in time, or whether this interface could be grown. Other faces, endings or oxygen contents can give very different values."], "caution": "Some of these results are doubtful; see the notes after them.", "substrate": {"formula": "ScVO4", "space_group": "I4_1/amd", "lattice_lengths_A": [6.775, 6.775, 6.118], "face": "(101)", "cells_in_the_ending": 1, "outer_planes_before_relaxing": "Sc, O₃ at 0.4 Å, VO at 1.1 Å, VO at 2.3 Å", "on_the_relaxed_bare_face": "each element's outermost atom lies at a depth of 0.0 Å for O, 0.2 Å for Sc and 0.8 Å for V", "hse06_gap_eV": 4.14, "r2scan_rvv10_gap_without_spin_orbit_coupling_eV": 2.99, "spin_orbit_coupling_included": false, "bare_ionisation_energy_eV": 7.4, "bare_electron_affinity_eV": 3.26}, "film": {"formula": "SiGe", "space_group": "F-43m", "lattice_lengths_A": [5.53, 5.53, 5.53], "face": "(110)", "cells_in_the_ending": 1, "outer_planes_before_relaxing": "SiGe, SiGe at 2.0 Å", "on_the_relaxed_bare_face": "each element's outermost atom lies at a depth of 0.0 Å for Ge and 0.8 Å for Si", "note": "The lattice lengths are the unstrained crystal's, and the bare levels the strained film's.", "hse06_gap_eV": 1.01, "r2scan_rvv10_gap_without_spin_orbit_coupling_eV": 0.72, "spin_orbit_coupling_included": true, "bare_ionisation_energy_eV": 4.93, "bare_electron_affinity_eV": 3.92}, "fit": "3 cells of SiGe(110) on 2 of ScVO₄(101), with [1-1-2] along [010], in 61.8 Å² and 174 atoms; the film is strained by +0.0% and −4.7% in the plane and +1.5% along its normal", "values": {"valence_offset_eV": 3.98, "conduction_offset_eV": 0.85, "work_of_separation_J_per_m2": 1.06, "shortest_distance_across_A": 1.7, "interface_dipole_eV": 1.5, "alignment": "staggered (type II), with the lower conduction edge in ScVO₄ and the higher valence edge in SiGe"}, "standard_errors": {"valence_offset_eV": 0.2, "conduction_offset_eV": 0.2, "interface_dipole_eV": 0.2}, "definitions": {"valence_offset_eV": "The film's valence edge less the substrate's.", "conduction_offset_eV": "The film's conduction edge less the substrate's.", "work_of_separation_J_per_m2": "The energy to part the interface into two relaxed slabs, with the film still strained.", "shortest_distance_across_A": "The shortest distance between an atom of the substrate and one of the film.", "interface_dipole_eV": "How far joining raises the film's levels against the substrate's, from where a common vacuum level puts them.", "standard_errors": "Rough allowances for tied endings, a field in a slab, charge in r²SCAN's bands or a semimetal's gap on the k-mesh. They aren't statistical, and leave out the method's own error."}, "search": ["the learned potential PET-MAD, with D3's dispersion, relaxed 32 placings, and has a work of separation of 1.18 J/m² for this one", "ScVO₄ ends, before relaxing and in one cell of its face, in Sc, O₃ at 0.4 Å, VO at 1.1 Å, VO at 2.3 Å", "SiGe ends, before relaxing and in one cell of its face, in SiGe, SiGe at 2.0 Å", "the far face of SiGe, away from the interface, is capped with hydrogen, which the count of atoms includes"], "other_endings": [], "bonding": "shortest distance across 1.70 Å (Si–O, the film's atom first); contacts within 1.17 times their covalent radii and 0.7 Å of both atoms' shortest: Si–O 4.9 per nm² at 1.70–1.76 Å, Si–Sc 1.6 per nm² at 2.78 Å, Ge–Sc 3.2 per nm² at 2.88–3.04 Å", "structure": {"cell_A": [[-4.038, 5.44, 0.0], [-7.33, -5.44, 0.0], [0.0, 0.0, 56.0]], "symbols": "Sc O O O O V V O O O O Sc Sc O O O O V V O O O O Sc Sc O O O O V V O O O O Sc Sc O O O O V V O O O O Sc Sc O O O O V V O O O O Sc Sc O O O O V V O O O O Sc Sc O O O O V V O O O O Sc Sc O O O O V V O O O O Sc Ge Si Ge Si Ge Si Ge Si Ge Si Ge Si Ge Si Ge Si Ge Si Ge Si Ge Si Ge Si H H Ge Si Ge Si Ge Si Ge Si Ge Si Ge Si Ge Si Ge Si Ge Si Ge Si Ge Si Ge Si H H Ge Si Ge Si Ge Si Ge Si Ge Si Ge Si Ge Si Ge Si Ge Si Ge Si Ge Si Ge Si H H", "substrate_atoms": 96, "positions_from_the_learned_potential_A": [[-4.38, 0.97, 7.31], [-7.45, -3.02, 7.06], [-9.1, -0.81, 7.07], [-6.09, -0.3, 7.58], [-2.81, 2.13, 7.76], [-8.76, -2.28, 7.83], [-5.99, -0.23, 9.22], [-4.59, 0.82, 9.32], [-8.62, -2.18, 9.56], [-1.7, 0.38, 9.98], [-4.17, 3.7, 9.98], [-3.08, 1.94, 10.29], [-7.65, -1.46, 11.39], [-3.41, 0.04, 11.76], [-4.98, 2.16, 11.76], [-2.13, 2.64, 11.99], [-6.15, -0.35, 12.48], [-4.78, 0.67, 12.55], [-9.27, -2.66, 13.68], [-7.9, -1.65, 13.75], [-4.59, 0.81, 14.23], [-3.31, 3.39, 14.49], [-1.75, 1.29, 14.49], [-6.43, -0.55, 14.82], [-3.59, 1.56, 15.95], [-6.71, -2.39, 16.27], [-8.27, -0.29, 16.27], [-5.43, 0.19, 16.53], [-2.11, 2.65, 17.02], [-8.08, -1.78, 17.09], [-5.23, 0.33, 18.22], [-3.87, 1.35, 18.29], [-7.9, -1.67, 18.79], [-0.95, 0.91, 19.05], [-3.43, 4.26, 19.01], [-2.37, 2.46, 19.26], [-6.88, -0.85, 20.39], [-2.72, 0.45, 20.99], [-4.14, 2.63, 20.85], [-8.81, -2.15, 21.09], [-5.47, 0.35, 21.65], [-3.99, 1.22, 21.74], [-8.63, -2.09, 22.75], [-7.28, -1.1, 23.0], [-4.02, 1.48, 23.61], [-10.14, -1.64, 23.71], [-8.43, -3.65, 23.29], [-5.72, -0.07, 23.73], [-6.03, -4.47, 7.31], [-5.8, 2.42, 7.06], [-3.41, -0.81, 7.07], [-0.41, -0.3, 7.58], [-8.5, 2.13, 7.76], [-3.08, -2.28, 7.83], [-0.31, -0.23, 9.22], [-6.23, -4.62, 9.32], [-2.94, -2.18, 9.56], [-7.39, 0.38, 9.98], [-5.81, -1.74, 9.98], [-4.72, -3.5, 10.29], [-1.97, -1.46, 11.39], [-9.1, 0.04, 11.76], [-6.63, -3.28, 11.76], [-3.78, -2.8, 11.99], [-0.47, -0.35, 12.48], [-6.43, -4.77, 12.55], [-3.59, -2.66, 13.68], [-2.22, -1.65, 13.75], [-6.24, -4.63, 14.23], [-4.96, -2.05, 14.49], [-7.43, 1.29, 14.49], [-0.75, -0.55, 14.82], [-5.23, -3.88, 15.95], [-5.06, 3.05, 16.27], [-2.58, -0.29, 16.27], [-7.07, -5.25, 16.53], [-3.76, -2.79, 17.02], [-2.39, -1.78, 17.09], [-6.88, -5.11, 18.22], [-5.51, -4.09, 18.29], [-6.29, 3.76, 18.81], [-6.61, 0.93, 19.03], [-5.05, -1.13, 19.08], [-8.07, 2.44, 19.3], [-5.21, 4.48, 20.44], [-8.37, 0.6, 20.75], [-5.93, -2.67, 20.87], [-7.07, 2.91, 21.16], [-11.11, 0.16, 21.45], [-5.71, -4.22, 21.55], [-6.88, 3.21, 22.8], [-5.45, 4.15, 22.75], [-9.6, 1.19, 23.22], [-4.1, -1.27, 23.29], [-6.86, 1.74, 24.04], [-7.36, -5.36, 23.6], [-6.68, -4.95, 47.71], [-1.24, -0.89, 47.73], [-8.71, -2.22, 45.75], [-6.79, -3.62, 45.76], [-6.69, -4.94, 43.77], [-8.81, -0.9, 43.77], [-8.71, -2.22, 41.79], [-6.79, -3.62, 41.79], [-6.69, -4.94, 39.81], [-8.81, -0.9, 39.81], [-4.92, -2.22, 37.82], [-6.79, -3.62, 37.82], [-6.69, -4.94, 35.84], [-8.81, -0.9, 35.84], [-8.71, -2.22, 33.85], [-6.79, -3.62, 33.85], [-6.69, -4.94, 31.87], [-8.81, -0.9, 31.87], [-8.67, -2.21, 29.9], [-6.73, -3.58, 29.92], [-10.69, 0.42, 28.04], [-8.86, -1.06, 27.82], [-1.9, 2.34, 26.46], [-7.0, -3.9, 26.01], [-6.66, -4.02, 48.94], [-5.29, 3.63, 48.9], [-3.14, 0.49, 47.71], [-5.03, -0.89, 47.73], [-5.17, 3.22, 45.75], [-3.25, 1.82, 45.76], [-3.15, 0.5, 43.77], [-1.23, -0.9, 43.77], [-5.17, 3.22, 41.79], [-3.25, 1.82, 41.79], [-3.15, 0.5, 39.81], [-1.23, -0.9, 39.81], [-8.71, -2.22, 37.82], [-3.25, 1.82, 37.82], [-3.15, 0.5, 35.84], [-1.23, -0.9, 35.84], [-5.17, 3.22, 33.85], [-3.25, 1.82, 33.85], [-3.15, 0.5, 31.87], [-1.23, -0.9, 31.87], [-5.21, 3.13, 29.93], [-3.23, 1.83, 29.92], [-3.02, 0.59, 27.92], [-5.25, 4.5, 28.02], [-5.41, 3.82, 25.79], [-3.55, 2.66, 24.74], [-3.12, 1.42, 48.94], [-5.04, -1.81, 48.9], [-6.93, 0.49, 47.71], [-8.81, -0.89, 47.73], [-4.92, -2.22, 45.75], [-7.04, 1.82, 45.76], [-6.94, 0.5, 43.77], [-5.02, -0.9, 43.77], [-4.92, -2.22, 41.79], [-7.04, 1.82, 41.79], [-6.94, 0.5, 39.81], [-5.02, -0.9, 39.81], [-5.17, 3.22, 37.82], [-7.04, 1.82, 37.82], [-6.94, 0.5, 35.84], [-5.02, -0.9, 35.84], [-4.92, -2.22, 33.85], [-7.04, 1.82, 33.85], [-6.94, 0.5, 31.87], [-5.02, -0.9, 31.87], [-4.9, -2.11, 29.81], [-7.11, 1.76, 29.77], [-7.02, 0.55, 27.62], [-5.02, -0.78, 27.75], [-5.36, -2.1, 25.78], [-7.22, 2.26, 25.67], [-6.9, 1.42, 48.94], [-8.83, -1.81, 48.9]], "relaxed_positions_A": [[-4.38, 0.97, 7.31], [-7.45, -3.02, 7.06], [-9.1, -0.81, 7.07], [-6.09, -0.3, 7.58], [-2.81, 2.13, 7.76], [-8.76, -2.28, 7.83], [-5.99, -0.23, 9.22], [-4.59, 0.82, 9.32], [-8.62, -2.18, 9.56], [-1.7, 0.38, 9.98], [-4.17, 3.7, 9.98], [-3.08, 1.94, 10.29], [-7.65, -1.46, 11.39], [-3.41, 0.04, 11.76], [-4.98, 2.16, 11.76], [-2.13, 2.64, 11.99], [-6.15, -0.35, 12.48], [-4.78, 0.67, 12.55], [-9.27, -2.66, 13.68], [-7.9, -1.65, 13.75], [-4.59, 0.81, 14.23], [-3.31, 3.39, 14.49], [-1.75, 1.29, 14.49], [-6.43, -0.55, 14.82], [-3.59, 1.56, 15.95], [-6.71, -2.39, 16.27], [-8.27, -0.29, 16.27], [-5.43, 0.19, 16.53], [-2.11, 2.65, 17.02], [-8.08, -1.78, 17.09], [-5.23, 0.33, 18.22], [-3.87, 1.35, 18.29], [-7.88, -1.65, 18.77], [-0.94, 0.93, 19.01], [-3.42, 4.26, 18.99], [-2.38, 2.45, 19.31], [-6.86, -0.85, 20.44], [-2.67, 0.52, 20.91], [-4.13, 2.66, 20.84], [-8.79, -2.15, 21.05], [-5.43, 0.34, 21.63], [-3.96, 1.23, 21.72], [-8.62, -2.08, 22.73], [-7.23, -1.09, 22.9], [-3.98, 1.47, 23.59], [-10.12, -1.64, 23.68], [-8.39, -3.62, 23.27], [-5.7, -0.09, 23.72], [-6.03, -4.47, 7.31], [-5.8, 2.42, 7.06], [-3.41, -0.81, 7.07], [-0.41, -0.3, 7.58], [-8.5, 2.13, 7.76], [-3.08, -2.28, 7.83], [-0.31, -0.23, 9.22], [-6.23, -4.62, 9.32], [-2.94, -2.18, 9.56], [-7.39, 0.38, 9.98], [-5.81, -1.74, 9.98], [-4.72, -3.5, 10.29], [-1.97, -1.46, 11.39], [-9.1, 0.04, 11.76], [-6.63, -3.28, 11.76], [-3.78, -2.8, 11.99], [-0.47, -0.35, 12.48], [-6.43, -4.77, 12.55], [-3.59, -2.66, 13.68], [-2.22, -1.65, 13.75], [-6.24, -4.63, 14.23], [-4.96, -2.05, 14.49], [-7.43, 1.29, 14.49], [-0.75, -0.55, 14.82], [-5.23, -3.88, 15.95], [-5.06, 3.05, 16.27], [-2.58, -0.29, 16.27], [-7.07, -5.25, 16.53], [-3.76, -2.79, 17.02], [-2.39, -1.78, 17.09], [-6.88, -5.11, 18.22], [-5.51, -4.09, 18.29], [-6.28, 3.78, 18.79], [-6.6, 0.94, 19.02], [-5.04, -1.13, 19.06], [-8.08, 2.44, 19.35], [-5.23, 4.47, 20.47], [-8.36, 0.59, 20.75], [-5.88, -2.67, 20.84], [-7.05, 2.93, 21.14], [-11.1, 0.18, 21.42], [-5.69, -4.23, 21.56], [-6.85, 3.22, 22.8], [-5.46, 4.23, 22.66], [-9.58, 1.19, 23.22], [-4.08, -1.3, 23.32], [-6.84, 1.72, 24.01], [-7.36, -5.37, 23.6], [-6.68, -4.93, 47.66], [-1.23, -0.87, 47.67], [-8.7, -2.2, 45.7], [-6.78, -3.6, 45.7], [-6.68, -4.92, 43.72], [-8.8, -0.88, 43.72], [-8.71, -2.2, 41.74], [-6.78, -3.6, 41.74], [-6.69, -4.92, 39.75], [-8.8, -0.88, 39.75], [-4.92, -2.2, 37.77], [-6.78, -3.6, 37.77], [-6.69, -4.92, 35.78], [-8.8, -0.88, 35.78], [-8.71, -2.2, 33.8], [-6.78, -3.6, 33.8], [-6.69, -4.92, 31.81], [-8.8, -0.88, 31.81], [-8.68, -2.19, 29.85], [-6.73, -3.56, 29.86], [-10.68, 0.46, 27.98], [-8.86, -1.04, 27.77], [-1.88, 2.34, 26.43], [-6.97, -3.89, 25.92], [-6.65, -4.0, 48.88], [-5.28, 3.65, 48.85], [-3.14, 0.51, 47.66], [-5.02, -0.87, 47.67], [-5.16, 3.24, 45.7], [-3.24, 1.84, 45.7], [-3.14, 0.52, 43.72], [-1.22, -0.88, 43.72], [-5.16, 3.24, 41.74], [-3.24, 1.84, 41.74], [-3.15, 0.52, 39.75], [-1.22, -0.88, 39.75], [-8.71, -2.2, 37.77], [-3.24, 1.84, 37.77], [-3.15, 0.52, 35.78], [-1.22, -0.88, 35.78], [-5.16, 3.24, 33.8], [-3.24, 1.84, 33.8], [-3.15, 0.52, 31.81], [-1.22, -0.88, 31.81], [-5.2, 3.14, 29.87], [-3.22, 1.84, 29.88], [-3.02, 0.61, 27.86], [-5.22, 4.52, 27.97], [-5.39, 3.81, 25.74], [-3.53, 2.65, 24.73], [-3.11, 1.44, 48.88], [-5.04, -1.79, 48.85], [-6.92, 0.51, 47.66], [-8.81, -0.87, 47.67], [-4.91, -2.2, 45.7], [-7.03, 1.84, 45.7], [-6.93, 0.52, 43.72], [-5.01, -0.88, 43.72], [-4.92, -2.2, 41.74], [-7.03, 1.84, 41.74], [-6.93, 0.52, 39.75], [-5.01, -0.88, 39.75], [-5.16, 3.24, 37.77], [-7.03, 1.84, 37.77], [-6.93, 0.52, 35.78], [-5.01, -0.88, 35.78], [-4.92, -2.2, 33.8], [-7.03, 1.84, 33.8], [-6.93, 0.52, 31.81], [-5.01, -0.88, 31.81], [-4.89, -2.09, 29.76], [-7.11, 1.78, 29.72], [-7.02, 0.54, 27.56], [-5.0, -0.76, 27.7], [-5.33, -2.1, 25.75], [-7.19, 2.24, 25.65], [-6.9, 1.44, 48.88], [-8.82, -1.79, 48.85]], "largest_force_eV_per_A": 0.056}, "notes_on_the_results": {"warnings": ["Alone, the slab of SiGe has states deep in its gap, as a face that isn't fully reconstructed does. Its bare levels, the dipole and the work may therefore be far from a real surface's, and so may the line-up where the crystals hardly bond.", "In r²SCAN's narrower gaps the two crystals' bands overlap, so charge that passes between them may make the offsets too small.", "The joined cell has rearranged, moving an atom of Si in SiGe by 1.4 Å, and another search could end elsewhere."]}, "run_times": ["structure search with the learned potential PET-MAD and D3 (174 atoms): 286 s on 16 vCPUs (AMD EPYC).", "r²SCAN+rVV10 potentials and edges of a bulk crystal in our DFT code, 2 runs (2 to 12 atoms): 3 to 7 s each on 16 vCPUs (AMD EPYC).", "HSE06 band edges of a bulk crystal in our DFT code, 2 runs (2 to 12 atoms): 4 to 10 s each on 16 vCPUs (AMD EPYC).", "r²SCAN+rVV10 relaxation of a slab in our DFT code, 3 runs (78 to 174 atoms): 96 to 403 s each on 16 vCPUs (AMD EPYC, Intel Xeon).", "r²SCAN+rVV10 single point of a slab in our DFT code, 3 runs (78 to 174 atoms): 34 to 184 s each on 16 vCPUs (AMD EPYC, Intel Xeon)."]}